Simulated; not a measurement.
{"subject": "Diffusion of H along the coincidence interface of Ir(111) with TiN(001)", "series": ["Solutes and the host's own atoms diffusing along the coincidence interface of Ir(111) with TiN(001), in which the moving element changes", "Diffusion of H along interfaces of Ir (fcc), in which the liner or cap changes"], "method": "Plane-wave PAW r²SCAN, at a cutoff of 570 eV, with no spin–orbit coupling, zero-point energy, tunnelling or entropy. The periodic cell has 184 sites and one defect, 9.8 Å from its images. Its size is fixed, as are the atoms at its second interface, 13.5 Å away through the Ir and 8.8 Å on the other side. The perfect crystal's cell has 108 sites, and meshes that are about as dense. A learned potential proposed the defect's forms and the hops between them, some of several atoms at once, from 4.5 Å into the Ir, where heights are negative, to 1.0 Å beyond the interface. The guest wasn't tried on the sites of the TiN or inside that, where it may lie lower. An optimiser of ours then relaxed on r²SCAN's forces the forms that might be lowest, and the forms and saddles of the lowest routes, aiming at 0.03 eV/Å, on 4 k-points and with a Gaussian smearing of 0.25 eV. Those runs had no spin. Hops in which atoms pass from site to site in a ring round the cell were left out. Each relaxed hop was traced from end to end, in steps that move no atom by more than about 0.7 Å, so a short one may have no points but its ends and its top. No frequencies were calculated. Each energy is a single point on 25 k-points, with a search for lower electronic states, extrapolated from a smearing of 0.15 eV. There the program solves a few k-points and interpolates to the rest, and the search's trials take a coarser mesh. The other methods are such single points on r²SCAN's deciding structures, on 25 k-points, scaled to their own volume of Ir: PBEsol (480 eV, lengths × 0.9959) and RPBE (480 eV, lengths × 1.011). Lengths, charges and moments are r²SCAN's. A route is a chain of hops that carries H on without end, at least partly along the named direction, and its migration barrier is its highest point over that defect's lowest form. Each activation energy counts from the lowest state in its own cell, so where the interface binds the mover it can have a higher one than the crystal and still carry more. An activation energy adds the cost of forming that defect from the lowest state of H in the same cell, with the host's atoms taken from or given to the perfect crystal. H was made to travel only as an interstitial.", "known_errors": "In random cases without a gap, a second search, twice as hard and on another potential, changed the easiest direction's value by 0.03 eV on average (2% of the mean value), and by over 0.1 eV in 4 of 32, and the other direction's by 0.02 eV on average (1% of the mean value), and by over 0.1 eV in 3 of 32. In tests, mostly of metals' grain boundaries, a new search in a cell of about twice the area changed the easiest direction's value by 0.15 eV on average (8% of the mean value), and by over 0.1 eV in 7 of 12, and the other direction's by 0.13 eV on average (6% of the mean value), and by over 0.1 eV in 3 of 11. One ordered boundary or interface at 0 K isn't a real one, which is more disordered and has many routes.", "lab_check": "This sort missed its lab check, of activation energies along wires' interfaces. Differences between liners or caps were off by 0.39 eV, or 128% of their measured size. Real liners and caps are often amorphous, and ours are crystals.", "clean_interface": {"method": "r²SCAN", "surface_cells_of_wire_and_partner": [16, 11], "angle_between_their_shortest_lattice_vectors_deg": 4.3, "wire_strain_percent": 0, "partner_principal_strains_percent": [3.6, 0.3], "wire_thickness_A": 13.5, "partner_thickness_A": 8.8, "wire_atoms_in_a_full_layer": 16, "wire_atoms_added_at_the_interface": 0, "wires_outer_layers": [{"atoms": 16, "spacing_from_the_partners_first_layer_A": 2.41}], "pairs_across_the_interface": {"Ir-N": {"shortest_A": 2.13, "within_2.54_A": {"pairs_per_nm2": 3.9, "mean_A": 2.17}}, "Ir-Ti": {"shortest_A": 2.52, "within_3.61_A": {"pairs_per_nm2": 42.0, "mean_A": 2.97}}}, "work_of_separation_J_m2": 2.15, "work_of_parting_one_layer_within_the_wire_J_m2": 4.03, "found_by": "learned potentials' searches over translations and the number of the wire's atoms, with the lowest forms relaxed in r²SCAN. The orientation and termination were chosen, and the interface was kept sharp."}, "in_the_perfect_crystal": [{"defect": "H on a site", "searched": {"PET-MAD": {"starts": 5, "forms": 1}, "r²SCAN": {"forms": 1}}, "forms": [{"form": "A", "H": {"neighbours_A": {"Ir": [1.84, 1.84, 1.84]}, "next_atom_beyond_those_A": 2.98, "Voronoi_volume_A3": 12.5, "from_the_nearest_Ir_site_A": 1.27, "Bader_charge_e": -0.08}, "over_the_lowest_form_eV": {"r²SCAN": 0.0}}], "lowest_form_over_the_lowest_state_of_H_here_eV": {"r²SCAN": 0.68, "PBEsol": 0.99, "RPBE": 0.7}}, {"defect": "H as an interstitial", "searched": {"PET-MAD": {"starts": 23, "forms": 2, "paths": 8}, "r²SCAN": {"forms": 2, "paths": 1}}, "forms": [{"form": "A", "H": {"neighbours_A": {"Ir": [1.95, 1.96, 1.96, 1.98, 1.98, 1.98]}, "next_atom_beyond_those_A": 3.32, "Voronoi_volume_A3": 7.6, "Bader_charge_e": -0.02}, "over_the_lowest_form_eV": {"r²SCAN": 0.0}}, {"form": "B", "H": {"neighbours_A": {"Ir": [1.77, 1.77, 1.77, 1.77]}, "next_atom_beyond_those_A": 3.19, "Voronoi_volume_A3": 8.7, "Bader_charge_e": -0.19}, "over_the_lowest_form_eV": {"r²SCAN": 0.16}}], "lowest_form_over_the_lowest_state_of_H_here_eV": {"r²SCAN": 0.0, "PBEsol": 0.0, "RPBE": 0.0}, "main_hops": [{"hop": 1, "between_forms": ["A", "B"], "atoms_that_move_A": [["H", 1.65]], "H_at_the_top": {"neighbours_A": {"Ir": [1.69, 1.7, 1.7]}, "next_atom_beyond_those_A": 2.22, "Voronoi_volume_A3": 8.5, "Bader_charge_e": -0.14}, "top_over_its_two_ends_eV": {"r²SCAN": [0.3, 0.14]}, "top_over_the_lowest_form_eV": {"r²SCAN": 0.3}}], "lowest_route_in_any_direction": {"hops_in_a_repeat": 2, "repeat_A": 2.72, "highest_hop": 1, "migration_barrier_eV": {"r²SCAN": 0.3, "PBEsol": 0.43, "RPBE": 0.31}}}], "at_the_interface": [{"defect": "H on a site", "searched": {"PET-MAD": {"starts": 48, "forms": 35}, "r²SCAN": {"forms": 5}}, "forms": [{"form": "A", "H": {"height_A": -1.0, "neighbours_A": {"Ir": [1.73, 1.75]}, "next_atom_beyond_those_A": 2.33, "Voronoi_volume_A3": 13.1, "from_the_nearest_Ir_site_A": 1.33, "Bader_charge_e": -0.09}, "over_the_lowest_form_eV": {"r²SCAN": 0.0}}, {"form": "B", "H": {"height_A": -0.78, "neighbours_A": {"Ir": [1.74, 1.77]}, "next_atom_beyond_those_A": 2.17, "Voronoi_volume_A3": 12.7, "from_the_nearest_Ir_site_A": 1.51, "Bader_charge_e": -0.15}, "over_the_lowest_form_eV": {"r²SCAN": 0.07}}], "lowest_form_over_the_lowest_state_of_H_here_eV": {"r²SCAN": 0.79, "PBEsol": 0.98, "RPBE": 0.73}}, {"defect": "H as an interstitial", "searched": {"PET-MAD": {"starts": 224, "forms": 90, "paths": 662}, "r²SCAN": {"forms": 16, "paths": 5, "further_tops_looked_at": 48}}, "forms": [{"form": "A", "H": {"height_A": -0.53, "neighbours_A": {"Ir": [1.77, 1.82, 1.82], "N": [2.01]}, "next_atom_beyond_those_A": 2.42, "Voronoi_volume_A3": 8.8, "Bader_charge_e": -0.12}, "over_the_lowest_form_eV": {"r²SCAN": 0.0}}, {"form": "B", "H": {"height_A": -0.52, "neighbours_A": {"Ir": [1.79, 1.79, 1.81], "N": [1.97]}, "next_atom_beyond_those_A": 2.64, "Voronoi_volume_A3": 8.7, "Bader_charge_e": -0.1}, "over_the_lowest_form_eV": {"r²SCAN": 0.03}}, {"form": "C", "H": {"height_A": 0.38, "neighbours_A": {"N": [1.07]}, "next_atom_beyond_those_A": 2.13, "Voronoi_volume_A3": 8.5, "Bader_charge_e": 0.37}, "over_the_lowest_form_eV": {"r²SCAN": 0.05}}, {"form": "D", "H": {"height_A": -0.52, "neighbours_A": {"Ir": [1.78, 1.81, 1.85], "N": [2.11], "Ti": [2.18]}, "next_atom_beyond_those_A": 2.65, "Voronoi_volume_A3": 8.8, "Bader_charge_e": -0.17}, "over_the_lowest_form_eV": {"r²SCAN": 0.06}}, {"form": "E", "H": {"height_A": -0.51, "neighbours_A": {"Ir": [1.77, 1.77, 1.85], "N": [1.98]}, "next_atom_beyond_those_A": 2.35, "Voronoi_volume_A3": 8.5, "Bader_charge_e": -0.11}, "over_the_lowest_form_eV": {"r²SCAN": 0.14}}], "lowest_form_over_the_lowest_state_of_H_here_eV": {"r²SCAN": 0.0, "PBEsol": 0.0, "RPBE": 0.0}, "main_hops": [{"hop": 1, "between_forms": ["A", "D"], "atoms_that_move_A": [["H", 2.7]], "H_at_the_top": {"height_A": -0.38, "neighbours_A": {"Ir": [1.69, 1.77]}, "next_atom_beyond_those_A": 1.98, "Voronoi_volume_A3": 8.7, "Bader_charge_e": -0.09}, "top_over_its_two_ends_eV": {"r²SCAN": [0.15, 0.09]}, "top_over_the_lowest_form_eV": {"r²SCAN": 0.15}}, {"hop": 2, "between_forms": ["A", "B"], "atoms_that_move_A": [["H", 2.73]], "H_at_the_top": {"height_A": -0.42, "neighbours_A": {"Ir": [1.67, 1.8]}, "next_atom_beyond_those_A": 2.02, "Voronoi_volume_A3": 8.5, "Bader_charge_e": -0.15}, "top_over_its_two_ends_eV": {"r²SCAN": [0.22, 0.19]}, "top_over_the_lowest_form_eV": {"r²SCAN": 0.22}}, {"hop": 3, "between_forms": ["E", "B"], "atoms_that_move_A": [["H", 2.68]], "H_at_the_top": {"height_A": -0.42, "neighbours_A": {"Ir": [1.68, 1.75]}, "next_atom_beyond_those_A": 1.98, "Voronoi_volume_A3": 8.6, "Bader_charge_e": -0.17}, "top_over_its_two_ends_eV": {"r²SCAN": [0.16, 0.26]}, "top_over_the_lowest_form_eV": {"r²SCAN": 0.29}}, {"hop": 4, "between_forms": ["E", "D"], "atoms_that_move_A": [["H", 2.75]], "H_at_the_top": {"height_A": -0.43, "neighbours_A": {"Ir": [1.7, 1.71], "Ti": [1.93]}, "next_atom_beyond_those_A": 2.33, "Voronoi_volume_A3": 8.9, "Bader_charge_e": -0.19}, "top_over_its_two_ends_eV": {"r²SCAN": [0.18, 0.26]}, "top_over_the_lowest_form_eV": {"r²SCAN": 0.32}}], "lowest_route_along_[-101]": {"hops_in_a_repeat": 4, "repeat_A": {"[-101]": 2.72, "[1-21]": 9.42}, "highest_hop": 4, "migration_barrier_eV": {"r²SCAN": 0.32, "PBEsol": 0.3, "RPBE": 0.27}}, "lowest_route_along_[1-21]": {"hops_in_a_repeat": 4, "repeat_A": {"[-101]": 2.72, "[1-21]": 9.42}, "highest_hop": 4, "migration_barrier_eV": {"r²SCAN": 0.32, "PBEsol": 0.3, "RPBE": 0.27}}}], "result": {"in the perfect crystal": {"carried_in_r²SCAN_by": "H as an interstitial", "activation_energy_eV": {"r²SCAN": 0.3, "PBEsol": 0.43, "RPBE": 0.31}}, "along [-101]": {"carried_in_r²SCAN_by": "H as an interstitial", "activation_energy_eV": {"r²SCAN": 0.32, "PBEsol": 0.3, "RPBE": 0.27}}, "along [1-21]": {"carried_in_r²SCAN_by": "H as an interstitial", "activation_energy_eV": {"r²SCAN": 0.32, "PBEsol": 0.3, "RPBE": 0.27}}, "segregation_energy_eV_negative_if_bound": {"r²SCAN": -0.83, "PBEsol": -0.79, "RPBE": -0.76}, "easiest_top_over_the_lowest_state_in_the_perfect_crystal_eV": {"r²SCAN": -0.51, "PBEsol": -0.48, "RPBE": -0.48}, "easiest_direction_less_the_perfect_crystal_eV": {"r²SCAN": 0.02, "PBEsol": -0.13, "RPBE": -0.04}, "agreement": "In PBEsol the activation energy is lower along the interface. In r²SCAN and RPBE the difference is within 0.05 eV of zero. They span 0.15 eV, or 115% of the largest.", "with_the_segregation_energy_counted": {"about": "That difference plus the segregation energy is the change in the activation energy of the flux of H, while it's dilute and in equilibrium with the perfect crystal. A strongly bound one soon fills its sites, and then gains less.", "easiest_direction_less_the_perfect_crystal_eV": {"r²SCAN": -0.81, "PBEsol": -0.91, "RPBE": -0.8}, "agreement": "The methods agree on the sign. In r²SCAN, PBEsol and RPBE that flux has a lower activation energy along the interface. They span 0.11 eV, or 12% of the largest."}, "log10_rates": {"about": "The common logarithm of (kT/h) exp(−E/kT), per second, with that activation energy as E. The prefactor is assumed, and entropies and correlation are left out, so it may be off by a few powers of ten.", "at_100_C": {"easiest direction": {"r²SCAN": 8.6, "PBEsol": 8.8, "RPBE": 9.2, "spread": 0.6}, "perfect crystal": {"r²SCAN": 8.8, "PBEsol": 7.1, "RPBE": 8.7, "spread": 1.7}}, "at_400_C": {"easiest direction": {"r²SCAN": 10.8, "PBEsol": 10.9, "RPBE": 11.1, "spread": 0.3}, "perfect crystal": {"r²SCAN": 10.9, "PBEsol": 9.9, "RPBE": 10.8, "spread": 1.0}}}}, "structures": {"of": "H as an interstitial, at the interface, relaxed in r²SCAN", "cell_A": [[-2.7187, 9.4178, 0.0], [-10.8748, 0.0, 0.0], [0.2571, 1.3973, 22.3014]], "interface_at_z_A": 11.15, "symbols": "Ir Ir Ir Ir Ir Ir Ir Ir Ir Ir Ir Ir Ir Ir Ir Ir Ti N Ti N Ti N Ti N Ti N Ti N Ti N Ti N Ti N Ti N Ti N Ir Ir Ir Ir Ir Ir Ir Ir Ir Ir Ir Ir Ir Ir Ir Ir Ir Ir Ir Ir Ir Ir Ir Ir Ir Ir Ir Ir Ir Ir Ir Ir Ir Ir Ir Ir Ir Ir Ir Ir Ir Ir Ir Ir Ir Ir Ir Ir Ir Ir Ir Ir Ir Ir Ir Ir Ir Ir Ir Ir Ir Ir Ir Ir Ir Ir Ir Ir Ir Ir Ir Ir Ir Ir Ir Ir Ir Ir Ir Ir N N N N N N N N N N N Ti Ti Ti Ti Ti Ti Ti Ti Ti Ti Ti Ti N Ti N Ti N Ti N Ti N Ti N Ti N Ti N Ti N Ti N Ti N Ti N Ti N Ti N Ti N Ti N Ti N Ti N Ti N Ti N Ti N Ti N H", "lowest_form_A": [[5.64, -7.23, 20.87], [4.22, -4.86, 20.9], [2.88, -2.5, 21.18], [1.54, -0.16, 21.24], [8.39, -7.2, 21.12], [6.99, -4.83, 21.12], [5.62, -2.49, 21.13], [4.29, -0.17, 20.91], [11.13, -7.21, 20.89], [9.7, -4.83, 20.84], [8.35, -2.45, 20.89], [7.03, -0.14, 21.14], [2.91, -7.22, 21.27], [12.44, -4.86, 21.28], [11.09, -2.5, 21.24], [9.74, -0.16, 21.19], [8.0, -3.96, 18.77], [10.11, -4.37, 18.76], [10.46, -2.0, 18.84], [1.76, -2.56, 18.61], [9.67, -6.52, 18.77], [11.78, -6.96, 18.81], [12.21, -4.51, 18.84], [3.54, -5.06, 18.79], [3.95, -3.01, 18.84], [5.96, -3.45, 18.52], [8.66, 0.41, 18.85], [10.9, -0.01, 18.61], [3.19, -7.45, 18.81], [5.22, -7.68, 18.72], [5.65, -5.52, 18.77], [7.66, -6.02, 18.47], [2.19, -0.53, 18.81], [4.23, -0.82, 18.7], [7.31, -8.08, 18.77], [6.63, 0.84, 18.51], [6.28, -1.28, 18.84], [8.4, -1.81, 18.75], [3.97, -0.01, 0.93], [5.32, -7.07, 0.95], [3.97, -4.71, 1.03], [2.64, -2.33, 1.09], [6.72, 0.04, 1.0], [8.08, -7.04, 0.98], [6.72, -4.7, 0.99], [5.34, -2.35, 1.01], [9.43, 0.01, 1.09], [10.78, -7.06, 1.04], [9.41, -4.69, 1.01], [8.07, -2.33, 1.04], [1.28, 0.02, 1.11], [2.65, -7.05, 1.12], [12.16, -4.71, 1.14], [10.8, -2.36, 1.13], [5.34, -0.78, 3.2], [6.71, -7.84, 3.2], [5.36, -5.49, 3.21], [4.0, -3.13, 3.26], [8.05, -0.78, 3.25], [9.4, -7.84, 3.23], [8.06, -5.49, 3.21], [6.7, -3.14, 3.21], [10.8, -0.78, 3.28], [12.15, -7.85, 3.26], [10.77, -5.5, 3.26], [9.41, -3.14, 3.26], [2.65, -0.77, 3.27], [4.02, -7.83, 3.29], [2.66, -5.48, 3.31], [1.3, -3.14, 3.3], [6.68, -1.57, 5.44], [8.04, -8.62, 5.46], [6.69, -6.28, 5.47], [5.34, -3.93, 5.48], [9.43, -1.58, 5.43], [10.78, -8.63, 5.43], [9.41, -6.28, 5.44], [8.04, -3.93, 5.44], [1.29, -1.56, 5.5], [2.65, -8.62, 5.47], [12.15, -6.27, 5.46], [10.8, -3.93, 5.44], [3.99, -1.56, 5.5], [5.36, -8.63, 5.52], [4.01, -6.27, 5.52], [2.65, -3.91, 5.52], [8.05, -2.34, 7.6], [6.69, 0.01, 7.59], [8.06, -7.05, 7.66], [6.7, -4.71, 7.67], [10.78, -2.36, 7.63], [9.42, -0.01, 7.61], [10.78, -7.07, 7.62], [9.42, -4.7, 7.62], [2.64, -2.34, 7.8], [1.27, 0.0, 7.7], [2.63, -7.06, 7.66], [12.15, -4.7, 7.64], [5.34, -2.37, 7.7], [3.99, -0.0, 7.77], [5.38, -7.06, 7.82], [4.02, -4.7, 7.82], [9.4, -3.14, 9.82], [8.02, -0.81, 9.8], [9.44, -7.93, 9.8], [8.05, -5.47, 9.84], [12.05, -3.17, 9.87], [10.71, -0.8, 9.86], [12.16, -7.86, 9.85], [10.83, -5.49, 9.84], [3.93, -3.16, 10.25], [2.53, -0.8, 10.19], [3.94, -7.89, 9.9], [2.57, -5.54, 9.87], [6.72, -3.14, 9.86], [5.35, -0.8, 9.9], [6.74, -7.9, 10.18], [5.32, -5.54, 10.24], [3.86, -3.01, 12.38], [6.37, -1.35, 12.52], [5.55, -5.56, 12.37], [8.09, -3.87, 12.56], [10.52, -2.19, 12.58], [7.27, -8.12, 12.32], [9.79, -6.4, 12.59], [12.23, -4.7, 12.6], [8.79, 0.4, 12.54], [3.04, -7.21, 12.57], [2.12, -0.46, 12.33], [1.68, -2.55, 12.3], [4.23, -0.84, 12.26], [3.41, -5.16, 12.29], [5.97, -3.42, 12.29], [8.47, -1.84, 12.11], [5.12, -7.68, 12.28], [7.72, -6.07, 12.34], [10.17, -4.27, 12.13], [6.8, 0.68, 12.27], [11.87, -6.73, 12.15], [10.81, 0.14, 12.26], [3.84, -3.0, 14.47], [5.95, -3.45, 14.45], [6.33, -1.31, 14.47], [8.43, -1.73, 14.55], [5.53, -5.55, 14.47], [7.67, -6.01, 14.44], [8.08, -3.9, 14.48], [10.15, -4.3, 14.6], [10.51, -2.11, 14.5], [1.74, -2.57, 14.48], [7.28, -8.16, 14.44], [6.69, 0.83, 14.44], [9.84, -6.47, 14.49], [11.86, -6.86, 14.59], [12.24, -4.67, 14.55], [3.46, -5.12, 14.53], [8.8, 0.42, 14.5], [10.89, -0.0, 14.47], [3.07, -7.29, 14.54], [5.19, -7.71, 14.45], [2.1, -0.45, 14.48], [4.21, -0.86, 14.43], [5.93, -3.38, 16.58], [8.06, -3.86, 16.64], [8.41, -1.75, 16.66], [10.5, -2.16, 16.68], [7.67, -6.04, 16.54], [9.78, -6.44, 16.64], [10.15, -4.28, 16.69], [12.25, -4.73, 16.72], [1.77, -2.54, 16.61], [3.85, -2.99, 16.61], [6.68, 0.78, 16.58], [8.78, 0.39, 16.67], [11.87, -6.86, 16.75], [3.09, -7.27, 16.7], [3.46, -5.16, 16.69], [5.56, -5.58, 16.58], [10.87, -0.01, 16.62], [2.13, -0.43, 16.61], [5.2, -7.72, 16.58], [7.29, -8.14, 16.57], [4.22, -0.83, 16.57], [6.32, -1.3, 16.63], [9.41, -6.31, 10.62]], "top_of_the_easiest_route_A": [[5.64, -7.23, 20.87], [4.22, -4.86, 20.9], [2.88, -2.5, 21.18], [1.54, -0.16, 21.24], [8.39, -7.2, 21.12], [6.99, -4.83, 21.12], [5.62, -2.49, 21.13], [4.29, -0.17, 20.91], [11.13, -7.21, 20.89], [9.7, -4.83, 20.84], [8.35, -2.45, 20.89], [7.03, -0.14, 21.14], [2.91, -7.22, 21.27], [12.44, -4.86, 21.28], [11.09, -2.5, 21.24], [9.74, -0.16, 21.19], [8.0, -3.96, 18.77], [10.11, -4.37, 18.76], [10.46, -2.0, 18.84], [1.76, -2.56, 18.61], [9.67, -6.52, 18.77], [11.78, -6.96, 18.81], [12.21, -4.51, 18.84], [3.54, -5.06, 18.79], [3.95, -3.01, 18.84], [5.96, -3.45, 18.52], [8.66, 0.41, 18.85], [10.9, -0.01, 18.61], [3.19, -7.45, 18.81], [5.22, -7.68, 18.72], [5.65, -5.52, 18.77], [7.66, -6.02, 18.47], [2.19, -0.53, 18.81], [4.23, -0.82, 18.7], [7.31, -8.08, 18.77], [6.63, 0.84, 18.51], [6.28, -1.28, 18.84], [8.4, -1.81, 18.75], [3.98, -0.02, 0.93], [5.33, -7.08, 0.94], [3.98, -4.72, 1.03], [2.64, -2.34, 1.09], [6.72, 0.04, 1.0], [8.09, -7.04, 0.98], [6.73, -4.7, 0.99], [5.34, -2.36, 1.01], [9.44, 0.0, 1.09], [10.78, -7.07, 1.04], [9.42, -4.7, 1.0], [8.08, -2.33, 1.04], [1.29, 0.02, 1.1], [2.66, -7.05, 1.12], [12.17, -4.72, 1.14], [10.81, -2.37, 1.13], [5.35, -0.78, 3.2], [6.71, -7.85, 3.2], [5.37, -5.5, 3.21], [4.01, -3.14, 3.26], [8.06, -0.79, 3.25], [9.41, -7.85, 3.23], [8.06, -5.5, 3.2], [6.71, -3.14, 3.21], [10.81, -0.79, 3.27], [12.15, -7.85, 3.26], [10.78, -5.51, 3.26], [9.41, -3.15, 3.25], [2.66, -0.78, 3.27], [4.03, -7.84, 3.28], [2.67, -5.49, 3.31], [1.3, -3.14, 3.29], [6.69, -1.57, 5.44], [8.05, -8.63, 5.45], [6.7, -6.29, 5.47], [5.35, -3.94, 5.48], [9.44, -1.59, 5.42], [10.79, -8.64, 5.42], [9.42, -6.29, 5.44], [8.05, -3.94, 5.43], [1.3, -1.57, 5.49], [2.66, -8.63, 5.46], [12.16, -6.28, 5.45], [10.8, -3.94, 5.44], [4.0, -1.58, 5.5], [5.37, -8.64, 5.52], [4.02, -6.28, 5.52], [2.66, -3.92, 5.52], [8.06, -2.37, 7.58], [6.7, 0.0, 7.61], [8.07, -7.07, 7.67], [6.71, -4.73, 7.67], [10.8, -2.38, 7.63], [9.44, -0.02, 7.6], [10.8, -7.08, 7.62], [9.44, -4.72, 7.6], [2.65, -2.35, 7.8], [1.29, -0.01, 7.7], [2.65, -7.06, 7.65], [12.16, -4.72, 7.65], [5.35, -2.38, 7.69], [4.0, -0.02, 7.76], [5.39, -7.07, 7.81], [4.03, -4.71, 7.81], [9.41, -3.17, 9.82], [8.09, -0.88, 9.74], [9.44, -7.85, 9.81], [8.11, -5.51, 9.85], [12.07, -3.18, 9.86], [10.74, -0.8, 9.85], [12.18, -7.87, 9.82], [10.81, -5.52, 9.84], [3.94, -3.18, 10.24], [2.56, -0.8, 10.19], [3.95, -7.9, 9.9], [2.58, -5.55, 9.87], [6.73, -3.17, 9.85], [5.33, -0.84, 9.88], [6.76, -7.9, 10.18], [5.34, -5.55, 10.25], [3.85, -3.0, 12.37], [6.35, -1.32, 12.52], [5.55, -5.56, 12.37], [8.08, -3.86, 12.56], [10.5, -2.19, 12.57], [7.28, -8.12, 12.33], [9.77, -6.42, 12.58], [12.22, -4.7, 12.6], [8.78, 0.45, 12.56], [3.03, -7.21, 12.57], [2.12, -0.45, 12.33], [1.67, -2.53, 12.29], [4.23, -0.83, 12.28], [3.39, -5.16, 12.28], [5.96, -3.4, 12.28], [8.45, -1.83, 12.13], [5.12, -7.68, 12.27], [7.73, -6.06, 12.28], [10.15, -4.29, 12.11], [6.74, 0.8, 12.49], [11.84, -6.75, 12.12], [10.78, 0.16, 12.27], [3.83, -2.99, 14.46], [5.94, -3.44, 14.44], [6.33, -1.33, 14.48], [8.42, -1.72, 14.55], [5.53, -5.54, 14.45], [7.66, -6.0, 14.44], [8.06, -3.89, 14.47], [10.14, -4.29, 14.59], [10.5, -2.11, 14.5], [1.73, -2.56, 14.47], [7.26, -8.13, 14.47], [6.68, 0.86, 14.49], [9.84, -6.42, 14.51], [11.86, -6.85, 14.6], [12.24, -4.67, 14.54], [3.46, -5.12, 14.52], [8.8, 0.43, 14.52], [10.88, 0.0, 14.47], [3.07, -7.28, 14.54], [5.18, -7.7, 14.45], [2.09, -0.45, 14.47], [4.2, -0.86, 14.44], [5.92, -3.38, 16.58], [8.05, -3.86, 16.63], [8.41, -1.75, 16.66], [10.5, -2.16, 16.68], [7.66, -6.02, 16.54], [9.77, -6.43, 16.64], [10.15, -4.28, 16.7], [12.25, -4.73, 16.72], [1.77, -2.54, 16.61], [3.85, -2.99, 16.61], [6.67, 0.79, 16.56], [8.78, 0.4, 16.68], [11.87, -6.85, 16.75], [3.09, -7.27, 16.7], [3.46, -5.16, 16.69], [5.55, -5.58, 16.58], [10.86, -0.01, 16.62], [2.12, -0.43, 16.61], [5.2, -7.72, 16.58], [7.28, -8.14, 16.59], [4.22, -0.82, 16.57], [6.31, -1.3, 16.64], [7.24, 0.21, 10.72]]}, "run_times": ["search for forms and paths on the learned potential PET-MAD, 20 runs (108 to 185 atoms): 2 to 2,235 s each on 8 vCPUs (AMD EPYC, Intel Xeon).", "search for forms and paths on the learned potential PET-MAD (185 atoms): 10,904 s on 16 vCPUs (AMD EPYC).", "force constants on the learned potential PET-MAD, from which DFT's optimiser starts, 13 runs (184 to 185 atoms): 51 to 290 s each on 8 vCPUs (AMD EPYC, Intel Xeon).", "r²SCAN relaxations of forms, paths and saddles in the DFT code, 19 runs (184 to 185 atoms): 24 to 237 s each on one H100.", "r²SCAN single point, with a search for lower electronic states, in the DFT code, 11 runs (184 to 185 atoms): 54 to 79 s each on one H100.", "PBEsol stresses of the perfect crystal, for its lattice, in the DFT code (1 atoms): 5 s on 16 vCPUs (AMD EPYC).", "PBEsol single point, with a search for lower electronic states, in the DFT code, 7 runs (108 to 185 atoms): 21 to 31 s each on one H100.", "RPBE stresses of the perfect crystal, for its lattice, in the DFT code (1 atoms): 5 s on 16 vCPUs (AMD EPYC).", "RPBE single point, with a search for lower electronic states, in the DFT code, 6 runs (108 to 185 atoms): 25 to 41 s each on one H100.", "r²SCAN single point, with a search for lower electronic states, in the DFT code, 2 runs (108 to 184 atoms): 49 to 58 s each on one H200.", "PBEsol single point, with a search for lower electronic states, in the DFT code, 2 runs (108 to 184 atoms): 20 to 29 s each on one H200.", "RPBE single point, with a search for lower electronic states, in the DFT code, 2 runs (108 to 184 atoms): 27 to 30 s each on one H200.", "r²SCAN relaxations of forms, paths and saddles in the DFT code, 4 runs (108 to 109 atoms): 270 to 556 s each on 8 vCPUs (AMD EPYC, Intel Xeon).", "r²SCAN single point, with a search for lower electronic states, in the DFT code, 4 runs (108 to 109 atoms): 322 to 1,047 s each on 16 vCPUs (AMD EPYC, Intel Xeon).", "PBEsol single point, with a search for lower electronic states, in the DFT code (109 atoms): 153 s on 16 vCPUs (Intel Xeon 6975P-C).", "RPBE single point, with a search for lower electronic states, in the DFT code, 2 runs (109 atoms): 150 to 152 s each on 16 vCPUs (Intel Xeon 6975P-C)."]}